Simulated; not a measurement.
{"formula": "Ag5Zn", "space_group": "R32", "property": "plasma frequency and Fermi velocity", "method": {"name": "r²SCAN", "program": "The DFT code and BoltzTraP2 26.3.1", "known_error": "In our tests on 28 metals, its plasma frequencies missed the measured ones by 13% in the median and were mostly too high, most of all in the magnets Fe and FeSn, at 1.7 and 2.6 times the measured."}, "notes": ["BoltzTraP2 interpolated the bands from 1652 irreducible k-points. The sums over the Fermi surface are at 300 K, without spin–orbit coupling. The plasma frequency is Drude's, unscreened. All electrons are taken to have one mean free path λ, which isn't calculated. Correlations that make electrons heavier are left out."], "values": {"plasma_frequency_eV": 7.97, "rms_fermi_velocity_1e5_m_per_s": 12.5, "resistivity_times_mean_free_path_1e-16_ohm_m2": 10.1, "lowest_plasma_frequency_eV": 7.88, "highest_plasma_frequency_eV": 8.14, "resistivity_times_mean_free_path_along_best_axis_1e-16_ohm_m2": 9.96, "resistivity_times_mean_free_path_along_worst_axis_1e-16_ohm_m2": 10.2}, "structure": {"cell": {"a": 4.968, "c": 14.106}, "sites": [["Ag", "6c", 0, 0, 0.1658], ["Ag", "9d", 0.663, 0, 0], ["Zn", "3b", 0, 0, 0.5]], "relaxed_in": "r²SCAN", "starting_structure": "a guess, made by putting other elements into another crystal's structure, and relaxing or resizing it with learned potentials"}, "ground_state": {"method": "r²SCAN", "program": "dft", "energy_above_hull_meV_per_atom": 15, "magnetic_order": "none"}, "notes_on_the_results": {"notes": ["The plasma frequency is 7.88 eV in the ab plane and 8.14 along c, with a root mean square of 7.97. On their own k-mesh, these sums have 0.26 states per eV and atom at the Fermi level.", "The resistivity times λ is 10.2 × 10⁻¹⁶ Ω m² in the ab plane and 9.96 along c, with a harmonic mean of 10.1."]}, "run_times": {"this_property": ["r²SCAN single point with band energies, 5 runs (6 atoms, 448 k-points): from 24 s (bands at 94 k-points) to 82 s (bands at 320 k-points) on 4 vCPUs (Intel Xeon), summing to 4.4 min.", "r²SCAN single point with band energies, 3 runs (6 atoms, 448 k-points): from 12 s (bands at 826 k-points) to 37 s (bands at 627 k-points) on 16 vCPUs, summing to 72 s.", "BoltzTraP2, band interpolation and Boltzmann transport, 4 runs (6 atoms, 4 bands): from 7 s (231 irreducible k-points) to 20 s (1,652 irreducible k-points) on 4 vCPUs (AMD EPYC), summing to 48 s.", "Together these used 40 vCPU-minutes."]}}